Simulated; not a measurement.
{"material": "F-43m InSb(110) on P-3m1 ZrSe₂(0001)", "family": "junctions of semiconductors and insulators", "design": {"substrate": "ZrSe2", "film": "InSb", "fit": 1}, "method": "One abrupt interface between two stoichiometric slabs in vacuum, at 0 K, with the film strained to the substrate. Indices are on the axes of each space group's standard setting. Each crystal was relaxed beforehand in r²SCAN+rVV10 in VASP. The learned potential PET-MAD ranked its faces and endings, and with D3 chose the arrangement, and but for magnetic metals and some other magnets set the film's thinning and inner displacements and each slab's far face, which DFT holds as they are. r²SCAN+rVV10 in our DFT code (PAW, 480 eV, dipole correction) relaxed up to 6 Å on each side of the interface, and the same atoms of each slab alone, for up to three pairs of endings. The values are those of the pair with the highest work of separation less the cost of its two cuts, which is the potential's less what the bare slabs gain in DFT. Band edges are those of the unstrained bulk crystals in HSE06, plus any spin–orbit shift from r²SCAN in VASP, lined up by the atoms' potentials in each slab's middle, and followed to the interface along any field there.", "check_against_measurements": {"summary": "The valence offsets were compared with published measurements on 103 pairs, whatever face was measured, and the conduction offsets on 40, many of them derived from measured gaps. They were 0.91 and 0.93 eV off (root mean square). Half of the valence offsets were within 0.38 eV, but 19 missed by over 1 eV, and the worst by 3.9 eV. Sorted afterwards, those with a face that is said to be made neutral by a partly filled plane, or with a warning of a field, did no better than predicting no change, and those with a gap of over 6 eV were about 1.2 eV off. The work and the dipole are unchecked. About a fifth of the library was added after this comparison: most of its magnets, ordered alloys and semimetals, every crystal of over 24 atoms, and those with Pr, Nd or a noble gas.", "properties": {"valence offset": {"bar": "missed, with a mean error in a change of 0.92 eV, against a bar of 0.35 and 1.76 for predicting no change", "least_change_taken_as_resolved": "0.95 eV"}, "conduction offset": {"bar": "missed, with a mean error in a change of 0.70 eV, against a bar of 0.35 and 1.42 for predicting no change", "least_change_taken_as_resolved": "0.95 eV"}}}, "known_limit": "Our DFT code often warns that a k-mesh, which is shifted off Γ, lacks the crystal's symmetry. For 107 bulk crystals with that warning, the HSE06 gaps were within 0.1 eV of VASP's. Its effect on the slabs is untested.", "warnings": ["Nothing tests how far the two crystals would react in time, or whether this interface could be grown. Other faces, endings or oxygen contents can give very different values."], "caution": "Some of these results are doubtful; see the notes after them.", "substrate": {"formula": "ZrSe2", "space_group": "P-3m1", "lattice_lengths_A": [3.796, 3.796, 6.192], "face": "(0001)", "cells_in_the_ending": 1, "outer_planes_before_relaxing": "Se, Zr at 1.6 Å", "on_the_relaxed_bare_face": "each element's outermost atom lies at a depth of 0.0 Å for Se and 1.6 Å for Zr", "hse06_gap_eV": 0.85, "r2scan_rvv10_gap_without_spin_orbit_coupling_eV": 0.6, "spin_orbit_coupling_included": true, "bare_ionisation_energy_eV": 5.94, "bare_electron_affinity_eV": 5.1}, "film": {"formula": "InSb", "space_group": "F-43m", "lattice_lengths_A": [6.528, 6.528, 6.528], "face": "(110)", "cells_in_the_ending": 1, "outer_planes_before_relaxing": "InSb, InSb at 2.3 Å", "on_the_relaxed_bare_face": "each element's outermost atom lies at a depth of 0.0 Å for Sb and 0.8 Å for In", "note": "The lattice lengths are the unstrained crystal's, and the bare levels the strained film's.", "hse06_gap_eV": 0.09, "r2scan_rvv10_gap_without_spin_orbit_coupling_eV": 0.09, "spin_orbit_coupling_included": true, "bare_ionisation_energy_eV": 4.65, "bare_electron_affinity_eV": 4.56}, "fit": "4 cells of InSb(110) on 10 of ZrSe₂(0001), with [001] along [1-100], in 124.8 Å² and 200 atoms; the film is strained by +2.8% and +0.7% in the plane and −1.0% along its normal", "values": {"valence_offset_eV": 0.78, "conduction_offset_eV": 0.03, "work_of_separation_J_per_m2": 0.22, "shortest_distance_across_A": 3.27, "interface_dipole_eV": -0.51, "alignment": "between types I and II, as the two conduction edges are nearly level"}, "standard_errors": {"valence_offset_eV": 0.2, "conduction_offset_eV": 0.2, "interface_dipole_eV": 0.2}, "definitions": {"valence_offset_eV": "The film's valence edge less the substrate's.", "conduction_offset_eV": "The film's conduction edge less the substrate's.", "work_of_separation_J_per_m2": "The energy to part the interface into two relaxed slabs, with the film still strained.", "shortest_distance_across_A": "The shortest distance between an atom of the substrate and one of the film.", "interface_dipole_eV": "How far joining raises the film's levels against the substrate's, from where a common vacuum level puts them.", "standard_errors": "Rough allowances for tied endings, a field in a slab, charge in r²SCAN's bands or a semimetal's gap on the k-mesh. They aren't statistical, and leave out the method's own error."}, "search": ["the learned potential PET-MAD, with D3's dispersion, relaxed 32 placings, and has a work of separation of 0.26 J/m² for this one", "ZrSe₂ ends, before relaxing and in one cell of its face, in Se, Zr at 1.6 Å", "InSb ends, before relaxing and in one cell of its face, in InSb, InSb at 2.3 Å"], "other_endings": [], "bonding": "shortest distance across 3.27 Å (Sb–Se, the film's atom first); contacts within 1.17 times their covalent radii and 0.7 Å of both atoms' shortest: none", "structure": {"cell_A": [[0.0, 6.575, 0.0], [-18.979, 0.0, 0.0], [0.0, 0.0, 60.48]], "symbols": "Se Zr Se Se Zr Se Se Zr Se Se Zr Se Se Zr Se Se Zr Se Se Zr Se Se Zr Se Se Zr Se Se Zr Se Se Zr Se Se Zr Se Se Zr Se Se Zr Se Se Zr Se Se Zr Se Se Zr Se Se Zr Se Se Zr Se Se Zr Se Se Zr Se Se Zr Se Se Zr Se Se Zr Se Se Zr Se Se Zr Se Se Zr Se Se Zr Se Se Zr Se Se Zr Se Se Zr Se Se Zr Se Se Zr Se Se Zr Se Se Zr Se Se Zr Se Se Zr Se Se Zr Se Se Zr Se Se Zr Se In Sb In Sb In Sb In Sb In Sb In Sb In Sb In Sb In Sb In Sb In Sb In Sb In Sb In Sb In Sb In Sb In Sb In Sb In Sb In Sb In Sb In Sb In Sb In Sb In Sb In Sb In Sb In Sb In Sb In Sb In Sb In Sb In Sb In Sb In Sb In Sb In Sb In Sb In Sb In Sb", "substrate_atoms": 120, "positions_from_the_learned_potential_A": [[-13.28, 1.1, 7.55], [-15.19, 6.57, 9.11], [-15.19, 2.19, 10.67], [-13.29, 1.1, 13.69], [-15.18, 0.0, 15.26], [-15.18, 2.19, 16.82], [-13.29, 1.1, 19.88], [-15.18, 0.0, 21.45], [-15.18, 2.19, 23.02], [-13.29, 1.11, 25.98], [-15.19, 6.57, 27.53], [-15.18, 2.2, 29.11], [-15.18, 4.38, 7.55], [-17.09, 3.28, 9.11], [-17.08, 5.48, 10.67], [-15.18, 4.38, 13.69], [-17.08, 3.29, 15.26], [-17.08, 5.48, 16.82], [-15.18, 4.38, 19.88], [-17.08, 3.29, 21.45], [-17.08, 5.48, 23.02], [-15.19, 4.39, 25.98], [-17.08, 3.3, 27.54], [-17.09, 5.49, 29.11], [-9.49, 1.1, 7.55], [-11.39, 6.57, 9.11], [-11.39, 2.19, 10.67], [-9.49, 1.1, 13.69], [-11.39, 0.0, 15.26], [-11.39, 2.19, 16.82], [-9.49, 1.1, 19.88], [-11.39, 0.0, 21.45], [-11.39, 2.19, 23.02], [-9.47, 1.12, 26.01], [-11.4, 0.01, 27.52], [-11.41, 2.2, 29.13], [-11.39, 4.38, 7.55], [-13.29, 3.28, 9.11], [-13.29, 5.48, 10.67], [-11.39, 4.38, 13.69], [-13.29, 3.29, 15.26], [-13.29, 5.48, 16.82], [-11.39, 4.38, 19.88], [-13.29, 3.29, 21.45], [-13.29, 5.48, 23.02], [-11.38, 4.39, 25.99], [-13.3, 3.3, 27.53], [-13.29, 5.49, 29.11], [-5.69, 1.1, 7.55], [-7.6, 6.57, 9.11], [-7.59, 2.19, 10.67], [-5.69, 1.1, 13.69], [-7.59, 0.0, 15.26], [-7.59, 2.19, 16.82], [-5.69, 1.1, 19.88], [-7.59, 0.0, 21.45], [-7.59, 2.19, 23.02], [-5.69, 1.14, 26.06], [-7.61, 0.01, 27.58], [-7.64, 2.21, 29.23], [-7.59, 4.38, 7.55], [-9.49, 3.28, 9.11], [-9.49, 5.48, 10.67], [-7.59, 4.38, 13.69], [-9.49, 3.29, 15.26], [-9.49, 5.48, 16.82], [-7.59, 4.38, 19.88], [-9.49, 3.29, 21.45], [-9.49, 5.48, 23.02], [-7.57, 4.39, 26.05], [-9.52, 3.31, 27.56], [-9.51, 5.5, 29.1], [-1.9, 1.1, 7.55], [-3.8, 6.57, 9.11], [-3.8, 2.19, 10.67], [-1.9, 1.1, 13.69], [-3.8, 0.0, 15.26], [-3.8, 2.19, 16.82], [-1.9, 1.1, 19.88], [-3.8, 0.0, 21.45], [-3.8, 2.19, 23.02], [-1.93, 1.13, 26.02], [-3.8, 0.01, 27.6], [-3.77, 2.22, 29.25], [-3.79, 4.38, 7.55], [-5.7, 3.28, 9.11], [-5.7, 5.48, 10.67], [-3.8, 4.38, 13.69], [-5.69, 3.29, 15.26], [-5.69, 5.48, 16.82], [-3.8, 4.38, 19.88], [-5.69, 3.29, 21.45], [-5.69, 5.48, 23.02], [-3.82, 4.39, 26.06], [-5.71, 3.31, 27.62], [-5.71, 5.5, 29.15], [-17.08, 1.1, 7.55], [-0.0, 6.57, 9.11], [-0.0, 2.19, 10.67], [-17.08, 1.1, 13.69], [0.0, 0.0, 15.26], [-0.0, 2.19, 16.82], [-17.08, 1.1, 19.88], [0.0, 0.0, 21.45], [-0.0, 2.19, 23.02], [-17.09, 1.11, 25.99], [-18.98, 0.01, 27.54], [-18.96, 2.2, 29.15], [-18.98, 4.38, 7.55], [-1.9, 3.28, 9.11], [-1.9, 5.48, 10.67], [-18.98, 4.38, 13.69], [-1.9, 3.29, 15.26], [-1.9, 5.48, 16.82], [-18.98, 4.38, 19.88], [-1.9, 3.29, 21.45], [-1.9, 5.48, 23.02], [-0.02, 4.39, 26.0], [-1.88, 3.31, 27.58], [-1.88, 5.5, 29.11], [-1.13, 6.35, 52.13], [-17.74, 1.1, 52.93], [-17.73, 2.55, 50.47], [-1.13, 4.15, 50.39], [-1.13, 5.88, 48.13], [-17.74, 0.91, 48.13], [-17.74, 2.59, 45.85], [-1.13, 4.2, 45.85], [-1.13, 5.88, 43.56], [-17.74, 0.91, 43.56], [-17.74, 2.59, 41.28], [-1.13, 4.2, 41.28], [-1.13, 5.88, 38.99], [-17.74, 0.91, 38.99], [-17.74, 2.59, 36.71], [-1.13, 4.2, 36.71], [-1.17, 5.85, 34.39], [-17.74, 0.83, 34.48], [-17.7, 2.95, 32.65], [-1.05, 4.37, 32.0], [-5.88, 6.35, 52.13], [-3.5, 1.1, 52.93], [-3.5, 2.55, 50.47], [-5.87, 4.15, 50.39], [-5.88, 5.88, 48.13], [-3.5, 0.91, 48.13], [-3.5, 2.59, 45.85], [-5.88, 4.2, 45.85], [-5.88, 5.88, 43.56], [-3.5, 0.91, 43.56], [-3.5, 2.59, 41.28], [-5.88, 4.2, 41.28], [-5.88, 5.88, 38.99], [-3.5, 0.91, 38.99], [-3.5, 2.59, 36.71], [-5.88, 4.2, 36.71], [-5.86, 5.9, 34.43], [-3.5, 0.93, 34.39], [-3.45, 2.9, 32.33], [-5.86, 4.37, 32.08], [-10.62, 6.35, 52.13], [-8.25, 1.1, 52.93], [-8.24, 2.55, 50.47], [-10.62, 4.15, 50.39], [-10.62, 5.88, 48.13], [-8.25, 0.91, 48.13], [-8.25, 2.59, 45.85], [-10.62, 4.2, 45.85], [-10.62, 5.88, 43.56], [-8.25, 0.91, 43.56], [-8.25, 2.59, 41.28], [-10.62, 4.2, 41.28], [-10.62, 5.88, 38.99], [-8.25, 0.91, 38.99], [-8.25, 2.59, 36.71], [-10.62, 4.2, 36.71], [-10.58, 5.82, 34.37], [-8.24, 0.9, 34.41], [-8.26, 2.91, 32.41], [-10.66, 4.34, 31.97], [-15.37, 6.35, 52.13], [-12.99, 1.1, 52.93], [-12.99, 2.55, 50.47], [-15.36, 4.15, 50.39], [-15.37, 5.88, 48.13], [-12.99, 0.91, 48.13], [-12.99, 2.59, 45.85], [-15.37, 4.2, 45.85], [-15.37, 5.88, 43.56], [-12.99, 0.91, 43.56], [-12.99, 2.59, 41.28], [-15.37, 4.2, 41.28], [-15.37, 5.88, 38.99], [-12.99, 0.91, 38.99], [-12.99, 2.59, 36.71], [-15.37, 4.2, 36.71], [-15.36, 5.8, 34.36], [-12.98, 0.81, 34.49], [-13.0, 2.95, 32.69], [-15.34, 4.33, 31.95]], "relaxed_positions_A": [[-13.28, 1.1, 7.55], [-15.19, 6.57, 9.11], [-15.19, 2.19, 10.67], [-13.29, 1.1, 13.69], [-15.18, 0.0, 15.26], [-15.18, 2.19, 16.82], [-13.29, 1.1, 19.88], [-15.18, 0.0, 21.45], [-15.18, 2.19, 23.02], [-13.3, 1.13, 26.01], [-15.19, 6.59, 27.57], [-15.19, 2.21, 29.14], [-15.18, 4.38, 7.55], [-17.09, 3.28, 9.11], [-17.08, 5.48, 10.67], [-15.18, 4.38, 13.69], [-17.08, 3.29, 15.26], [-17.08, 5.48, 16.82], [-15.18, 4.38, 19.88], [-17.08, 3.29, 21.45], [-17.08, 5.48, 23.02], [-15.19, 4.41, 26.01], [-17.09, 3.31, 27.56], [-17.1, 5.51, 29.13], [-9.49, 1.1, 7.55], [-11.39, 6.57, 9.11], [-11.39, 2.19, 10.67], [-9.49, 1.1, 13.69], [-11.39, 0.0, 15.26], [-11.39, 2.19, 16.82], [-9.49, 1.1, 19.88], [-11.39, 0.0, 21.45], [-11.39, 2.19, 23.02], [-9.49, 1.14, 25.99], [-11.38, 0.02, 27.55], [-11.39, 2.21, 29.14], [-11.39, 4.38, 7.55], [-13.29, 3.28, 9.11], [-13.29, 5.48, 10.67], [-11.39, 4.38, 13.69], [-13.29, 3.29, 15.26], [-13.29, 5.48, 16.82], [-11.39, 4.38, 19.88], [-13.29, 3.29, 21.45], [-13.29, 5.48, 23.02], [-11.4, 4.41, 26.01], [-13.29, 3.31, 27.57], [-13.28, 5.51, 29.14], [-5.69, 1.1, 7.55], [-7.6, 6.57, 9.11], [-7.59, 2.19, 10.67], [-5.69, 1.1, 13.69], [-7.59, 0.0, 15.26], [-7.59, 2.19, 16.82], [-5.69, 1.1, 19.88], [-7.59, 0.0, 21.45], [-7.59, 2.19, 23.02], [-5.7, 1.17, 26.0], [-7.59, 0.04, 27.56], [-7.61, 2.23, 29.17], [-7.59, 4.38, 7.55], [-9.49, 3.28, 9.11], [-9.49, 5.48, 10.67], [-7.59, 4.38, 13.69], [-9.49, 3.29, 15.26], [-9.49, 5.48, 16.82], [-7.59, 4.38, 19.88], [-9.49, 3.29, 21.45], [-9.49, 5.48, 23.02], [-7.6, 4.41, 26.01], [-9.5, 3.32, 27.55], [-9.49, 5.52, 29.11], [-1.9, 1.1, 7.55], [-3.8, 6.57, 9.11], [-3.8, 2.19, 10.67], [-1.9, 1.1, 13.69], [-3.8, 0.0, 15.26], [-3.8, 2.19, 16.82], [-1.9, 1.1, 19.88], [-3.8, 0.0, 21.45], [-3.8, 2.19, 23.02], [-1.92, 1.15, 25.99], [-3.81, 0.04, 27.57], [-3.79, 2.24, 29.19], [-3.79, 4.38, 7.55], [-5.7, 3.28, 9.11], [-5.7, 5.48, 10.67], [-3.8, 4.38, 13.69], [-5.69, 3.29, 15.26], [-5.69, 5.48, 16.82], [-3.8, 4.38, 19.88], [-5.69, 3.29, 21.45], [-5.69, 5.48, 23.02], [-3.81, 4.42, 26.01], [-5.7, 3.33, 27.56], [-5.7, 5.53, 29.1], [-17.08, 1.1, 7.55], [-0.0, 6.57, 9.11], [-0.0, 2.19, 10.67], [-17.08, 1.1, 13.69], [0.0, 0.0, 15.26], [0.0, 2.19, 16.82], [-17.08, 1.1, 19.88], [0.0, 0.0, 21.45], [0.0, 2.19, 23.02], [-17.09, 1.13, 26.0], [-19.0, 0.03, 27.55], [-18.99, 2.22, 29.14], [-18.98, 4.38, 7.55], [-1.9, 3.28, 9.11], [-1.9, 5.48, 10.67], [-18.98, 4.38, 13.69], [-1.9, 3.29, 15.26], [-1.9, 5.48, 16.82], [-18.98, 4.38, 19.88], [-1.9, 3.29, 21.45], [-1.9, 5.48, 23.02], [-0.0, 4.41, 26.0], [-1.9, 3.33, 27.55], [-1.9, 5.53, 29.1], [-1.12, 6.26, 52.27], [-17.72, 1.01, 53.07], [-17.72, 2.46, 50.61], [-1.11, 4.06, 50.53], [-1.12, 5.79, 48.27], [-17.72, 0.83, 48.27], [-17.72, 2.51, 45.98], [-1.12, 4.11, 45.98], [-1.12, 5.79, 43.7], [-17.72, 0.83, 43.7], [-17.72, 2.51, 41.41], [-1.12, 4.11, 41.41], [-1.12, 5.79, 39.13], [-17.72, 0.83, 39.13], [-17.72, 2.51, 36.84], [-1.12, 4.11, 36.84], [-1.14, 5.75, 34.51], [-17.73, 0.76, 34.59], [-17.67, 2.92, 32.82], [-1.05, 4.3, 32.09], [-5.86, 6.26, 52.27], [-3.49, 1.01, 53.07], [-3.48, 2.46, 50.61], [-5.86, 4.06, 50.53], [-5.86, 5.79, 48.27], [-3.49, 0.83, 48.27], [-3.49, 2.51, 45.98], [-5.86, 4.11, 45.98], [-5.86, 5.79, 43.7], [-3.49, 0.83, 43.7], [-3.49, 2.51, 41.41], [-5.86, 4.11, 41.41], [-5.86, 5.79, 39.13], [-3.49, 0.83, 39.13], [-3.49, 2.51, 36.84], [-5.86, 4.11, 36.84], [-5.86, 5.78, 34.53], [-3.49, 0.82, 34.54], [-3.46, 2.92, 32.65], [-5.88, 4.3, 32.13], [-10.61, 6.26, 52.27], [-8.23, 1.01, 53.07], [-8.23, 2.46, 50.61], [-10.6, 4.06, 50.53], [-10.61, 5.79, 48.27], [-8.24, 0.83, 48.27], [-8.24, 2.51, 45.98], [-10.61, 4.11, 45.98], [-10.61, 5.79, 43.7], [-8.24, 0.83, 43.7], [-8.24, 2.51, 41.41], [-10.61, 4.11, 41.41], [-10.61, 5.79, 39.13], [-8.24, 0.83, 39.13], [-8.24, 2.51, 36.84], [-10.61, 4.11, 36.84], [-10.59, 5.74, 34.51], [-8.24, 0.8, 34.56], [-8.29, 2.93, 32.71], [-10.68, 4.31, 32.07], [-15.35, 6.26, 52.27], [-12.98, 1.01, 53.07], [-12.97, 2.46, 50.61], [-15.35, 4.06, 50.53], [-15.35, 5.79, 48.27], [-12.98, 0.83, 48.27], [-12.98, 2.51, 45.98], [-15.35, 4.11, 45.98], [-15.35, 5.79, 43.7], [-12.98, 0.83, 43.7], [-12.98, 2.51, 41.41], [-15.35, 4.11, 41.41], [-15.35, 5.79, 39.13], [-12.98, 0.83, 39.13], [-12.98, 2.51, 36.84], [-15.35, 4.11, 36.84], [-15.36, 5.73, 34.5], [-12.98, 0.75, 34.6], [-13.01, 2.93, 32.84], [-15.34, 4.31, 32.05]], "largest_force_eV_per_A": 0.039}, "notes_on_the_results": {"warnings": ["r²SCAN inverts InSb's bands, at least with spin–orbit coupling, so its shifts are those of its p and s levels at Γ, which were told apart once beforehand. Its edges are less sure for that.", "In r²SCAN's narrower gaps the two crystals' bands overlap, so charge that passes between them may make the offsets too small."]}, "run_times": ["structure search with the learned potential PET-MAD and D3 (200 atoms): 161 s on 16 vCPUs (Intel Xeon).", "r²SCAN+rVV10 potentials and edges of a bulk crystal in our DFT code, 2 runs (2 to 3 atoms): 5 to 6 s each on 16 vCPUs (AMD EPYC).", "HSE06 band edges of a bulk crystal in our DFT code, 2 runs (2 to 3 atoms): 6 to 7 s each on 16 vCPUs (AMD EPYC).", "r²SCAN+rVV10 relaxation of a slab in our DFT code (200 atoms): 844 s on 60 vCPUs (Intel Xeon).", "r²SCAN+rVV10 single point of a slab in our DFT code (200 atoms): 291 s on 60 vCPUs (Intel Xeon).", "r²SCAN+rVV10 relaxation of a slab in our DFT code, 2 runs (80 to 120 atoms): 87 to 185 s each on 16 vCPUs (AMD EPYC).", "r²SCAN+rVV10 single point of a slab in our DFT code, 2 runs (80 to 120 atoms): 110 to 195 s each on 16 vCPUs (AMD EPYC)."]}